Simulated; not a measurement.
{"series": "Knocking Cu, kicked with one shared ligand, off bare Cu(111), along the normal, after a modification (12 in the cell, or 18.2 per nm²)", "what_changes": "the modifier, and with it the site", "about": "These values are gathered from the members' own records, and the series may have further members that aren't given here. A pair of members is compared in the methods that have both. The methods disagree on it if two put it in opposite orders, each by more than any stated margin, and it's otherwise too close to tell if one is within that margin. Signs are counted likewise. A percentage is null where the mean size is within the margin. Agreement between methods doesn't show that they're right.", "quantities": [{"quantity": "the frozen removal energy, in eV", "methods_and_checks": ["In VASP, on few k-points. The energy to take the kicked atoms far away with every atom frozen, theirs and the slab's, as single points on the r²SCAN structure. The slab and the free atoms are each neutral, and each the lowest that a few starting spins led to. The other methods start from r²SCAN's electronic states, and only rVV10 has long-range dispersion. Nothing relaxes, so it's more than a desorption energy. It can't be measured."], "members": [{"member": "added Cl: CuCl from atom 55, with 6 bonds to Cl and Cu", "note": "Its own record lists doubts.", "r²SCAN": 3.69, "r²SCAN+rVV10": 4.04, "PBEsol": 3.77, "RPBE": 2.03}, {"member": "added H: CuH from atom 48, with 13 bonds to Cu and H", "r²SCAN": 4.85, "r²SCAN+rVV10": 5.16, "PBEsol": 5.1, "RPBE": 3.36}, {"member": "added O: CuO from atom 58, with 9 bonds to Cu and O", "note": "Its own record lists doubts.", "r²SCAN": 7.32, "r²SCAN+rVV10": 7.58, "PBEsol": 7.65, "RPBE": 5.87}], "agreement": {"margin": 0.1, "all methods": {"on_each_member's_sign": {"agree": 3, "disagree": 0}, "on_each_pair's_order": {"agree": 3, "disagree": 0}}, "r²SCAN+rVV10 against r²SCAN": {"on_each_member's_sign": {"agree": 3, "disagree": 0}, "on_each_pair's_order": {"agree": 3, "disagree": 0}, "mean_difference": 0.307, "mean_absolute_difference_as_percent_of_the_mean_size": 5.8, "mean_absolute_difference_in_changes_between_members_as_percent_of_their_mean_size": 2.5}, "PBEsol against r²SCAN": {"on_each_member's_sign": {"agree": 3, "disagree": 0}, "on_each_pair's_order": {"agree": 3, "disagree": 0}, "mean_difference": 0.22, "mean_absolute_difference_as_percent_of_the_mean_size": 4.2, "mean_absolute_difference_in_changes_between_members_as_percent_of_their_mean_size": 6.9}, "RPBE against r²SCAN": {"on_each_member's_sign": {"agree": 3, "disagree": 0}, "on_each_pair's_order": {"agree": 3, "disagree": 0}, "mean_difference": -1.53, "mean_absolute_difference_as_percent_of_the_mean_size": 29.0, "mean_absolute_difference_in_changes_between_members_as_percent_of_their_mean_size": 5.8}}}]}